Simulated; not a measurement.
{"property": "segregation of a dopant, solute or vacancy to a planar fault", "host": "TaSi2", "host_structure": "C40", "fault": "stacking fault on (0 0 0 1), with a shift of 1/6[2 -1 -1 0]", "guest": "As on a site of Si", "series": ["Guests on sites of Si at the stacking fault on (0 0 0 1), with a shift of 1/6[2 -1 -1 0] in C40 TaSi2"], "definition": "A segregation energy is that of the cell with the guest at a site, less that with it at the reference, 12.1 Å from the fault's middle. A negative one means that the fault binds the guest.", "method": "r²SCAN, with plane waves and PAW, in a fixed periodic cell of 144 sites, in which the faults lie 26 Å apart and the guest 9.6 Å from its images. The learned potential PET-MAD, which knows no charge, relaxed 15 starts, with the guest or its neighbours pushed off each site. r²SCAN relaxed every atom, from each ideal site, keeping each start's symmetry. The plane waves faded out smoothly about a cutoff of 390 eV, with Gaussian smearing of 0.2 eV, and energies are taken to zero width. It was relaxed on 3×3×1 k-points, and its energy is on 8×8×2. The DFT code's search for lower electronic states ran on each final structure, on the coarser mesh, and included magnetic ones. PBEsol and RPBE repeated the main sites as single points on r²SCAN's structures, at 300 and 300 eV. The structures were scaled by 0.998 for PBEsol and 1.011 for RPBE, which brings the pure host to that functional's own volume. There is no spin–orbit coupling, and no vibration or temperature. Neighbours are listed out to 3.11 Å, or to 1.22 times the nearest one's distance if that is more.", "known_errors": "These segregation energies haven't been checked against measurements. Wider or longer cells, or denser k-meshes, moved the energies of ten substitutional solutes in nonmagnetic elemental metals by 0.005 eV (5%) on average, and at most by 0.02. Larger cells weren't tried in compounds. A search with three times the starts and no symmetry changed one of 13 cases drawn at random, none of them an interstitial, by over 0.01 eV. That was Ni in TiN, by 0.06, which can leave its site in several directions. A metal's expansion is an estimate, corrected by the finer mesh's stress and a guessed stiffness, and can differ by 0.05 Å from its relaxed structure's.", "segregation_energy_on_the_site_nearest_the_fault's_middle_eV": {"r2SCAN": -0.156, "PBEsol": -0.139, "RPBE": -0.144}, "agreement": "The methods agree on the sign. They span 0.017, or 12% of their mean size.", "lowest_site_near_the_fault": {"height_ang": 1.13, "segregation_energy_eV": {"r2SCAN": -0.296, "PBEsol": -0.271, "RPBE": -0.289}}, "sites": [{"height_ang": -1.11, "segregation_energy_eV": {"r2SCAN": -0.156, "PBEsol": -0.139, "RPBE": -0.144}, "r2SCAN": {"without_the_guest": {"neighbours_ang": "2 Si at 2.553, 1 Si at 2.600, 1 Ta at 2.623, 1 Ta at 2.635, 1 Ta at 2.698, 1 Ta at 2.718, 1 Si at 2.848, 1 Ta at 2.861, 1 Si at 2.885", "bader_charge_e": -0.46}, "neighbours_ang": "2 Si at 2.614, 1 Ta at 2.613, 1 Ta at 2.638, 1 Si at 2.684, 1 Ta at 2.692, 1 Ta at 2.718, 1 Ta at 2.859, 1 Si at 2.901, 1 Si at 2.936", "move_off_the_site_ang": 0.02, "bader_charge_e": -0.83, "segregation_on_the_coarser_mesh_eV": -0.157}}, {"height_ang": 1.13, "segregation_energy_eV": {"r2SCAN": -0.296, "PBEsol": -0.271, "RPBE": -0.289}, "r2SCAN": {"without_the_guest": {"neighbours_ang": "2 Si at 2.601, 1 Ta at 2.662, 1 Ta at 2.677, 1 Si at 2.707, 2 Ta at 2.745, 2 Si at 2.784, 1 Ta at 2.783", "bader_charge_e": -0.48}, "neighbours_ang": "1 Ta at 2.656, 1 Ta at 2.676, 2 Si at 2.690, 1 Ta at 2.723, 1 Ta at 2.756, 1 Ta at 2.769, 1 Si at 2.774, 1 Si at 2.832, 1 Si at 2.856, 2 Si at 3.232", "move_off_the_site_ang": 0.01, "bader_charge_e": -0.82, "segregation_on_the_coarser_mesh_eV": -0.293}}, {"height_ang": -3.31, "segregation_energy_eV": {"r2SCAN": -0.04}, "r2SCAN": {"without_the_guest": {"neighbours_ang": "1 Si at 2.538, 1 Si at 2.553, 1 Si at 2.574, 1 Ta at 2.582, 1 Ta at 2.606, 2 Ta at 2.713, 1 Ta at 2.849, 1 Si at 2.850, 1 Si at 2.858", "bader_charge_e": -0.48}, "neighbours_ang": "1 Ta at 2.583, 1 Ta at 2.607, 3 Si at 2.626, 1 Ta at 2.701, 1 Ta at 2.711, 1 Ta at 2.861, 2 Si at 2.910, 1 Si at 3.146", "move_off_the_site_ang": 0.02, "bader_charge_e": -0.85, "segregation_on_the_coarser_mesh_eV": -0.049}}, {"height_ang": -12.06, "segregation_energy_eV": {"r2SCAN": 0.001}, "r2SCAN": {"without_the_guest": {"neighbours_ang": "2 Si at 2.549, 2 Ta at 2.604, 1 Si at 2.622, 2 Ta at 2.724, 1 Ta at 2.825, 2 Si at 2.828", "bader_charge_e": -0.47}, "neighbours_ang": "2 Ta at 2.604, 2 Si at 2.631, 1 Si at 2.686, 2 Ta at 2.721, 1 Ta at 2.830, 2 Si at 2.881, 2 Si at 3.162", "move_off_the_site_ang": 0.01, "bader_charge_e": -0.84, "segregation_on_the_coarser_mesh_eV": 0.001}}, {"height_ang": 12.11, "role": "the reference", "stands_at_eV": 0.0, "r2SCAN": {"without_the_guest": {"neighbours_ang": "2 Si at 2.550, 2 Ta at 2.604, 1 Si at 2.623, 2 Ta at 2.724, 1 Ta at 2.825, 2 Si at 2.827", "bader_charge_e": -0.47}, "neighbours_ang": "2 Ta at 2.603, 2 Si at 2.631, 1 Si at 2.687, 2 Ta at 2.721, 1 Ta at 2.828, 2 Si at 2.880, 2 Si at 3.162", "move_off_the_site_ang": 0.01, "bader_charge_e": -0.84}}], "change_in_the_fault's_energy_for_each_percent_of_those_sites_mJ_per_m2": {"about": "It's an estimate for dilute guests spread at random, with no segregation. One part sums the energies on the 3 atomic planes of Si nearest the fault, and is uncertain by about 0.2, from the reference alone. The other is from the fault's own stress, as each per cent changes the lattice by +0.035%, taken as alike along all axes.", "r2SCAN": -6.1, "its_parts": {"from_the_sites": -8.0, "from_the_lattice": 1.8}}, "relaxation_volume_at_the_reference_from_the_cell's_pressure_r2SCAN_ang3": 2.3, "clean_fault_r2SCAN": {"energy_mJ_per_m2": 368, "expansion_along_the_normal_ang": 0.12, "volume_for_each_site_ang3": 14.46}, "perfect_crystal_r2SCAN": {"space_group": "P6_222 (180)", "unstrained_cell_to_which_the_indices_refer": {"a_ang": 4.776, "b_ang": 4.776, "c_ang": 6.558, "alpha": 90.0, "beta": 90.0, "gamma": 120.0}, "bulk_modulus_at_fixed_shape_and_sites_GPa": 196}, "structures_r2SCAN": {"about": "The atoms are those nearest the guest, in Å from it, with z along the fault's normal.", "cell_ang": [[9.552, 0.0, 0.0], [-4.776, 8.273, 0.0], [-1.194, 2.068, 26.35]], "at_a_height_of_-1.11_ang": ["As 0.000 0.000 0.000", "Si -1.230 -0.497 -2.250", "Ta 1.208 0.802 -2.174", "Si 0.024 -2.615 0.015", "Ta -1.172 0.797 2.225", "Si 1.240 -0.565 2.312", "Ta -2.373 -1.271 -0.036", "Ta 2.402 -1.271 -0.034", "Ta 0.012 2.859 -0.036", "Si -2.403 1.625 0.021", "Si 2.448 1.622 0.009", "Si -1.186 -1.990 2.262", "Si 1.214 -2.061 -2.194", "Si -1.188 2.091 -2.194", "Si 1.213 2.158 2.261", "Ta -1.184 -3.328 -2.176", "Ta 1.215 -3.328 2.234", "Si 3.594 -0.485 -2.187", "Si -3.565 -0.556 2.255", "Ta -3.570 0.798 -2.176", "Ta 3.596 0.795 2.236", "Si -1.177 3.580 2.256", "Si 1.204 3.652 -2.189", "Si -0.010 0.042 4.484", "Ta 0.013 -1.268 -4.374", "Si -0.044 1.463 -4.378", "Si -3.578 -2.054 -2.186", "Si 3.604 -1.982 2.258"], "at_the_reference": ["As 0.000 0.000 0.000", "Ta 1.259 0.655 -2.182", "Ta 0.062 -1.417 2.183", "Si 0.000 1.360 2.251", "Si -1.178 -0.680 -2.253", "Si -2.327 1.344 0.000", "Ta -2.326 -1.412 -0.002", "Ta 0.060 2.721 0.001", "Ta 2.449 -1.414 0.000", "Si 0.128 -2.877 0.006", "Si 2.556 1.329 -0.006", "Si -2.277 -0.003 2.194", "Si -1.135 1.974 -2.195", "Si 2.523 -0.001 2.193", "Si 1.263 -2.184 -2.195", "Ta -3.519 0.646 -2.188", "Ta -2.320 2.725 2.190", "Ta -1.133 -3.479 -2.188", "Ta 2.445 2.721 2.189", "Si -2.384 -2.828 2.185", "Si 1.257 3.479 -2.187", "Si 2.392 -2.826 2.190", "Si 3.643 -0.658 -2.191", "Si -1.129 -0.662 4.377", "Si 0.012 1.306 -4.381", "Ta 1.260 0.651 4.380", "Ta 0.067 -1.417 -4.381", "Si 0.123 4.144 2.187"]}, "run_times": ["r²SCAN relaxation of the perfect crystal, in the DFT code (9 atoms): 55 s on 8 vCPUs (AMD EPYC).", "a search of a boundary's structures on the learned potential PET-MAD (36 atoms): 29 s on 16 vCPUs (AMD EPYC).", "r²SCAN relaxation of a fault, with single points of it and of the perfect crystal, in the DFT code (36 atoms): 494 s on 16 vCPUs (AMD EPYC).", "a search of a guest's sites and forms on the learned potential PET-MAD (144 atoms): 40 s on 16 vCPUs (Intel Xeon).", "r²SCAN runs of the wide cell without a guest, in the DFT code, 2 runs (144 atoms): 628 to 1,024 s each on 16 vCPUs (Intel Xeon, Intel Xeon Platinum 8488C).", "r²SCAN relaxation and single point of a guest at one site, in the DFT code, 5 runs (144 atoms): 1,493 to 3,734 s each on 16 vCPUs (AMD EPYC 9755, Intel Xeon 6975P-C, Intel Xeon Platinum 8259CL).", "PBEsol search for the perfect crystal's volume, in the DFT code (9 atoms): 19 s on 8 vCPUs (AMD EPYC).", "PBEsol single points on r²SCAN's structures, in the DFT code, 3 runs (144 atoms): 899 to 1,602 s each on 16 vCPUs (Intel Xeon 6975P-C, Intel Xeon Platinum 8259CL, Intel Xeon Platinum 8488C).", "RPBE search for the perfect crystal's volume, in the DFT code (9 atoms): 19 s on 8 vCPUs (AMD EPYC).", "RPBE single points on r²SCAN's structures, in the DFT code, 3 runs (144 atoms): 898 to 1,041 s each on 16 vCPUs (AMD EPYC 9755, Intel Xeon 6975P-C, Intel Xeon Platinum 8488C)."]}